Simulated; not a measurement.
{"material": "P6₃/mmc Ru(10-10) on C2/c Ba₂ZnO₃(001)", "family": "metals on semiconductors and insulators", "design": {"substrate": "Ba2ZnO3", "film": "Ru", "fit": 1}, "method": "One abrupt interface between two stoichiometric slabs in vacuum, at 0 K, with the film strained to the substrate. Indices are on the axes of each space group's standard setting. Each crystal was relaxed beforehand in r²SCAN+rVV10 in VASP. The learned potential PET-MAD ranked its faces and endings, and with D3 chose the arrangement, and but for magnetic metals and some other magnets set the film's thinning and inner displacements and each slab's far face, which DFT holds as they are. r²SCAN+rVV10 in our DFT code (PAW, 480 eV, dipole correction) relaxed up to 6 Å on each side of the interface, and the same atoms of each slab alone, for up to three pairs of endings. The values are those of the pair with the highest work of separation less the cost of its two cuts, which is the potential's less what the bare slabs gain in DFT. Band edges are those of the unstrained bulk crystals in HSE06, plus any spin–orbit shift from r²SCAN in VASP, lined up by the atoms' potentials in each slab's middle, and followed to the interface along any field there.", "check_against_measurements": {"summary": "The barriers were compared with published measurements on 249 pairs, whatever face was measured and with a pair's two barriers related by its measured gap, and were 0.45 eV off for electrons and 0.53 for holes (root mean square), with the largest misses on wide gaps. Their differences between two substrates under one metal beat predicting none, though for electrons only narrowly without the gaps of over 5 eV, but those between two metals on one substrate didn't: they were 0.44 eV off against 0.38, though 70% of those measured at 0.2 eV or more had the right sign. The works were compared with those of 62 pairs, mostly from liquid drops on ceramics or glass and then raised by 28% (the median by which the solid metals' calculated surface energies exceed their liquids' measured surface tensions), and were 0.76 J/m² too high on average, most of all on nitrides, SiC and diamond, and their differences were worse than predicting none (1.04 against 0.54 J/m²). The dipole is unchecked. Where two metals' barriers were calculated to differ by 0.65 eV or more, the measured difference was typically a third of that, so a ranking of metals is the calculation's, and may not hold in real contacts. The 25 electron barriers that were calculated at 0.6 eV or less, with 1.5 eV or more for holes, were 0.5 eV too low on average. About a fifth of the library was added after this comparison: most of its magnets, ordered alloys and semimetals, every crystal of over 24 atoms, and those with Pr, Nd or a noble gas. Eleven electron barriers with those metals, seven of them Cr's, were then 0.77 eV off, or 0.43 without Cr on BN, which was 2.2 eV too low. Three more were stopped unfinished.", "properties": {"electron barrier": {"bar": "missed, with an error in a change of substrate of 0.63 eV, against a bar of 0.40 and 1.31 for predicting no change", "least_change_taken_as_resolved": "0.65 eV"}, "hole barrier": {"bar": "missed, with an error in a change of substrate of 0.80 eV, against a bar of 0.40 and 1.71 for predicting no change", "least_change_taken_as_resolved": "0.8 eV"}}, "failed": {"a barrier's change between two metals on one substrate": "an error of 0.44 eV, against a bar of 0.40 and 0.38 for predicting no change", "work of separation": "an error in a change of 1.04 J/m², against a bar of 0.45 and 0.54 for predicting no change"}}, "known_limit": "Against measurements of liquid metals on crystals with a gap, this method's works of separation did worse than predicting no change. They are those of ideal, clean faces, and can be many times the measured ones, above all on diamond, SiC and nitrides. Our DFT code often warns that a k-mesh, which is shifted off Γ, lacks the crystal's symmetry. For 107 bulk crystals with that warning, the HSE06 gaps were within 0.1 eV of VASP's. Its effect on the slabs is untested.", "warnings": ["Nothing tests how far the two crystals would react in time, or whether this interface could be grown. Other faces, endings or oxygen contents can give very different values."], "caution": "Some of these results are doubtful; see the notes after them.", "substrate": {"formula": "Ba2ZnO3", "space_group": "C2/c", "lattice_lengths_A": [5.803, 11.328, 12.557], "face": "(001)", "cells_in_the_ending": 1, "outer_planes_before_relaxing": "O, Ba at 0.5 Å, BaO at 1.4 Å, Zn at 1.6 Å", "on_the_relaxed_bare_face": "each element's outermost atom lies at a depth of 0.0 Å for O, 0.3 Å for Ba and 1.3 Å for Zn", "hse06_gap_eV": 4.47, "r2scan_rvv10_gap_without_spin_orbit_coupling_eV": 3.44, "spin_orbit_coupling_included": true, "bare_ionisation_energy_eV": 5.2, "bare_electron_affinity_eV": 0.73}, "film": {"formula": "Ru", "space_group": "P6_3/mmc", "lattice_lengths_A": [2.699, 2.699, 4.267], "face": "(10-10)", "cells_in_the_ending": 1, "outer_planes_before_relaxing": "Ru, Ru at 0.8 Å, Ru at 2.3 Å", "note": "The lattice lengths are the unstrained crystal's, and the bare levels the strained film's.", "bare_work_function_eV": 4.83}, "fit": "8 cells of Ru(10-10) on 3 of Ba₂ZnO₃(001), with [1-213] along [310], in 98.6 Å² and 188 atoms; the film is strained by +4.9% and +2.0% in the plane and −2.0% along its normal", "values": {"electron_barrier_eV": 1.68, "hole_barrier_eV": 2.79, "work_of_separation_J_per_m2": 1.5, "shortest_distance_across_A": 2.01, "interface_dipole_eV": 2.42}, "standard_errors": {}, "definitions": {"electron_barrier_eV": "The substrate's conduction edge less the Fermi level.", "hole_barrier_eV": "The Fermi level less the substrate's valence edge.", "work_of_separation_J_per_m2": "The energy to part the interface into two relaxed slabs, with the film still strained.", "shortest_distance_across_A": "The shortest distance between an atom of the substrate and one of the film.", "interface_dipole_eV": "How far joining raises the film's levels against the substrate's, from where a common vacuum level puts them."}, "search": ["the learned potential PET-MAD, with D3's dispersion, relaxed 32 placings, and has a work of separation of 1.61 J/m² for this one", "Ba₂ZnO₃ ends, before relaxing and in one cell of its face, in O, Ba at 0.5 Å, BaO at 1.4 Å, Zn at 1.6 Å", "Ru ends, before relaxing and in one cell of its face, in Ru, Ru at 0.8 Å, Ru at 2.3 Å"], "other_endings": [], "bonding": "shortest distance across 2.01 Å (Ru–O, the film's atom first); contacts within 1.17 times their covalent radii and 0.7 Å of both atoms' shortest: Ru–O 5.1 per nm² at 2.01–2.11 Å, Ru–Ba 8.1 per nm² at 2.79–3.81 Å", "structure": {"cell_A": [[8.704, 5.664, 0.0], [-8.704, 5.664, 0.0], [0.0, 0.0, 43.2]], "symbols": "O Ba O Ba Zn O O Zn Ba O Ba O O Ba O Ba Zn O O Zn Ba O Ba O O Ba O Ba Zn O O Zn Ba O Ba O O Ba O Ba Zn O O Zn Ba O Ba O O Ba O Ba Zn O O Zn Ba O Ba O O Ba O Ba Zn O O Zn Ba O Ba O O Ba O Ba Zn O O Zn Ba O Ba O O Ba O Ba Zn O O Zn Ba O Ba O O Ba O Ba Zn O O Zn Ba O Ba O Ru Ru Ru Ru Ru Ru Ru Ru Ru Ru Ru Ru Ru Ru Ru Ru Ru Ru Ru Ru Ru Ru Ru Ru Ru Ru Ru Ru Ru Ru Ru Ru Ru Ru Ru Ru Ru Ru Ru Ru Ru Ru Ru Ru Ru Ru Ru Ru Ru Ru Ru Ru Ru Ru Ru Ru Ru Ru Ru Ru Ru Ru Ru Ru Ru Ru Ru Ru Ru Ru Ru Ru Ru Ru Ru Ru Ru Ru Ru Ru", "substrate_atoms": 108, "positions_from_the_learned_potential_A": [[-5.1, 4.36, 7.03], [0.28, 9.94, 7.35], [0.01, 7.61, 8.2], [3.23, 7.99, 8.41], [0.35, 5.69, 8.37], [2.01, 5.61, 9.49], [-6.74, 4.57, 9.53], [-2.2, 5.65, 10.61], [0.68, 7.97, 10.8], [3.86, 7.58, 11.01], [-5.11, 4.48, 11.72], [0.54, 10.21, 12.25], [0.85, 6.78, 13.12], [-2.2, 6.84, 13.63], [-5.4, 3.73, 14.35], [0.7, 9.0, 14.6], [-5.11, 5.64, 14.73], [-3.47, 5.63, 15.82], [-0.57, 6.74, 15.82], [-7.63, 5.64, 16.9], [-4.74, 3.34, 17.04], [1.36, 9.39, 17.29], [1.06, 6.84, 18.01], [-1.98, 6.78, 18.52], [-4.58, 4.55, 19.38], [1.06, 10.03, 19.97], [0.78, 7.51, 20.71], [4.03, 7.99, 20.75], [1.18, 5.65, 21.06], [2.87, 5.91, 22.3], [-5.89, 4.72, 22.16], [-1.66, 5.44, 23.14], [0.81, 7.18, 23.71], [-1.58, 7.4, 23.42], [3.75, 8.88, 24.17], [1.16, 9.6, 24.45], [6.51, 4.36, 7.03], [3.18, 4.28, 7.35], [2.92, 1.95, 8.2], [-2.57, 7.99, 8.41], [-5.45, 5.69, 8.37], [-3.8, 5.61, 9.49], [4.86, 4.57, 9.53], [-8.0, 5.65, 10.61], [-5.12, 7.97, 10.8], [-1.95, 7.58, 11.01], [6.49, 4.48, 11.72], [3.44, 4.55, 12.25], [-4.96, 6.78, 13.12], [0.7, 1.18, 13.63], [-2.5, 9.39, 14.35], [3.6, 3.34, 14.6], [6.5, 5.64, 14.73], [8.14, 5.63, 15.82], [-6.37, 6.74, 15.82], [3.97, 5.64, 16.9], [-1.84, 9.0, 17.04], [4.26, 3.73, 17.29], [-4.74, 6.84, 18.01], [0.92, 1.12, 18.52], [-1.68, 10.21, 19.38], [4.03, 4.44, 19.9], [-5.1, 7.61, 20.64], [-1.96, 7.96, 20.85], [-4.72, 5.71, 20.94], [-2.98, 5.62, 21.74], [5.67, 4.66, 21.92], [-7.28, 5.48, 23.27], [-4.2, 6.94, 23.86], [1.55, 1.46, 24.3], [-1.46, 9.94, 24.02], [4.64, 3.92, 24.54], [0.7, 4.36, 7.03], [-2.62, 4.28, 7.35], [-2.89, 1.95, 8.2], [0.33, 2.32, 8.41], [6.15, 5.69, 8.37], [7.81, 5.61, 9.49], [-0.94, 4.57, 9.53], [3.6, 5.65, 10.61], [-2.22, 2.31, 10.8], [0.96, 1.92, 11.01], [0.69, 4.48, 11.72], [-2.36, 4.55, 12.25], [6.65, 6.78, 13.12], [3.6, 6.84, 13.63], [0.4, 3.73, 14.35], [-2.2, 3.34, 14.6], [0.69, 5.64, 14.73], [2.33, 5.63, 15.82], [5.23, 6.74, 15.82], [-1.83, 5.64, 16.9], [1.06, 3.34, 17.04], [-1.54, 3.73, 17.29], [6.87, 6.84, 18.01], [3.82, 6.78, 18.52], [1.23, 4.55, 19.38], [-1.72, 4.46, 19.88], [-2.1, 1.97, 20.57], [1.05, 2.23, 20.78], [6.94, 5.77, 20.98], [-0.12, 0.15, 22.09], [0.0, 4.63, 22.39], [4.56, 5.5, 23.25], [-1.11, 2.35, 23.9], [5.41, 6.85, 24.35], [2.13, 3.92, 24.08], [-2.75, 4.41, 24.44], [3.35, 5.53, 36.17], [1.18, 6.95, 35.56], [3.36, 6.95, 34.05], [1.18, 8.37, 33.31], [3.35, 5.53, 31.73], [1.17, 6.96, 31.04], [3.38, 6.96, 29.45], [1.18, 8.37, 28.73], [3.33, 5.59, 27.2], [1.2, 6.91, 26.63], [-1.0, 2.7, 36.17], [-3.17, 4.12, 35.56], [-0.99, 4.12, 34.05], [-3.18, 5.53, 33.31], [-1.0, 2.7, 31.73], [-3.17, 4.11, 31.02], [-0.98, 4.1, 29.44], [-3.17, 5.46, 28.75], [-0.99, 2.64, 27.2], [-3.05, 4.23, 26.47], [3.35, 2.7, 36.17], [1.18, 4.12, 35.56], [3.36, 4.12, 34.05], [1.18, 5.53, 33.31], [3.35, 2.7, 31.73], [1.17, 4.11, 31.03], [3.33, 4.12, 29.44], [1.17, 5.6, 28.8], [3.32, 2.63, 27.24], [1.11, 4.17, 26.68], [-1.0, 8.36, 36.17], [5.53, 4.12, 35.56], [-0.99, 9.78, 34.05], [5.53, 5.53, 33.31], [-1.0, 8.37, 31.73], [5.52, 4.13, 31.02], [-0.98, 9.8, 29.43], [5.52, 5.49, 28.67], [-1.01, 8.4, 27.21], [5.34, 4.05, 26.49], [7.7, 5.53, 36.17], [5.53, 6.95, 35.56], [-0.99, 1.28, 34.05], [-3.18, 2.7, 33.31], [7.7, 5.53, 31.73], [5.53, 6.95, 31.02], [-1.03, 1.26, 29.44], [-3.16, 2.73, 28.66], [7.7, 5.56, 27.17], [5.53, 6.89, 26.42], [-5.35, 5.53, 36.17], [1.18, 1.28, 35.56], [-5.35, 6.95, 34.05], [1.18, 2.7, 33.31], [-5.35, 5.53, 31.73], [1.18, 1.28, 31.02], [-5.34, 6.93, 29.45], [1.16, 2.6, 28.73], [-5.32, 5.5, 27.18], [1.24, 1.32, 26.39], [-1.0, 5.53, 36.17], [-3.17, 6.95, 35.56], [-0.99, 6.95, 34.05], [-3.18, 8.37, 33.31], [-1.0, 5.53, 31.73], [-3.18, 6.95, 31.04], [-1.03, 6.98, 29.46], [-3.19, 8.45, 28.74], [-0.98, 5.6, 27.22], [-3.13, 6.95, 26.69], [3.35, 8.36, 36.17], [1.18, 9.78, 35.56], [-5.35, 4.12, 34.05], [-7.53, 5.53, 33.31], [3.35, 8.37, 31.73], [1.18, 9.79, 31.02], [-5.36, 4.12, 29.44], [-7.52, 5.56, 28.64], [3.37, 8.36, 27.23], [1.16, 9.73, 26.47]], "relaxed_positions_A": [[-5.1, 4.36, 7.03], [0.28, 9.94, 7.35], [0.01, 7.61, 8.2], [3.23, 7.99, 8.41], [0.35, 5.69, 8.37], [2.01, 5.61, 9.49], [-6.74, 4.57, 9.53], [-2.2, 5.65, 10.61], [0.68, 7.97, 10.8], [3.86, 7.58, 11.01], [-5.11, 4.48, 11.72], [0.54, 10.21, 12.25], [0.85, 6.78, 13.12], [-2.2, 6.84, 13.63], [-5.4, 3.73, 14.35], [0.7, 9.0, 14.6], [-5.11, 5.64, 14.73], [-3.47, 5.63, 15.82], [-0.57, 6.74, 15.82], [-7.63, 5.64, 16.9], [-4.74, 3.34, 17.04], [1.36, 9.39, 17.29], [1.06, 6.84, 18.01], [-1.98, 6.78, 18.52], [-4.58, 4.55, 19.38], [1.06, 10.06, 19.97], [0.78, 7.52, 20.69], [4.01, 7.99, 20.76], [1.17, 5.65, 21.05], [2.88, 5.9, 22.26], [-5.91, 4.69, 22.12], [-1.63, 5.47, 23.16], [0.87, 7.26, 23.66], [-1.55, 7.43, 23.41], [3.8, 8.95, 24.14], [1.15, 9.65, 24.47], [6.51, 4.36, 7.03], [3.18, 4.28, 7.35], [2.92, 1.95, 8.2], [-2.57, 7.99, 8.41], [-5.45, 5.69, 8.37], [-3.8, 5.61, 9.49], [4.86, 4.57, 9.53], [-8.0, 5.65, 10.61], [-5.12, 7.97, 10.8], [-1.95, 7.58, 11.01], [6.49, 4.48, 11.72], [3.44, 4.55, 12.25], [-4.96, 6.78, 13.12], [0.7, 1.18, 13.63], [-2.5, 9.39, 14.35], [3.6, 3.34, 14.6], [6.5, 5.64, 14.73], [8.14, 5.63, 15.82], [-6.37, 6.74, 15.82], [3.97, 5.64, 16.9], [-1.84, 9.0, 17.04], [4.26, 3.73, 17.29], [-4.74, 6.84, 18.01], [0.92, 1.12, 18.52], [-1.68, 10.21, 19.38], [4.03, 4.45, 19.92], [-5.09, 7.62, 20.63], [-1.97, 7.96, 20.86], [-4.73, 5.71, 20.95], [-2.98, 5.63, 21.76], [5.67, 4.66, 21.93], [-7.27, 5.5, 23.25], [-4.18, 7.0, 23.85], [1.54, 1.46, 24.31], [-1.46, 9.96, 24.01], [4.63, 3.95, 24.56], [0.7, 4.36, 7.03], [-2.62, 4.28, 7.35], [-2.89, 1.95, 8.2], [0.33, 2.32, 8.41], [6.15, 5.69, 8.37], [7.81, 5.61, 9.49], [-0.94, 4.57, 9.53], [3.6, 5.65, 10.61], [-2.22, 2.31, 10.8], [0.96, 1.92, 11.01], [0.69, 4.48, 11.72], [-2.36, 4.55, 12.25], [6.65, 6.78, 13.12], [3.6, 6.84, 13.63], [0.4, 3.73, 14.35], [-2.2, 3.34, 14.6], [0.69, 5.64, 14.73], [2.33, 5.63, 15.82], [5.23, 6.74, 15.82], [-1.83, 5.64, 16.9], [1.06, 3.34, 17.04], [-1.54, 3.73, 17.29], [6.87, 6.84, 18.01], [3.82, 6.78, 18.52], [1.23, 4.55, 19.38], [-1.73, 4.48, 19.9], [-2.11, 1.99, 20.58], [1.05, 2.24, 20.79], [6.93, 5.78, 20.98], [-0.11, 0.18, 22.06], [-0.01, 4.62, 22.37], [4.55, 5.5, 23.26], [-1.13, 2.36, 23.8], [5.39, 6.88, 24.35], [2.1, 3.92, 24.05], [-2.7, 4.45, 24.46], [3.36, 5.53, 36.18], [1.19, 6.95, 35.58], [3.37, 6.95, 34.06], [1.19, 8.37, 33.32], [3.37, 5.54, 31.74], [1.19, 6.96, 31.04], [3.39, 6.97, 29.46], [1.18, 8.38, 28.72], [3.36, 5.59, 27.22], [1.19, 6.85, 26.63], [-0.99, 2.7, 36.18], [-3.16, 4.12, 35.58], [-0.98, 4.12, 34.06], [-3.16, 5.53, 33.32], [-0.99, 2.7, 31.74], [-3.16, 4.11, 31.02], [-0.99, 4.1, 29.46], [-3.15, 5.52, 28.74], [-0.97, 2.67, 27.21], [-3.08, 4.25, 26.49], [3.36, 2.7, 36.18], [1.19, 4.12, 35.58], [3.37, 4.12, 34.06], [1.19, 5.53, 33.32], [3.37, 2.7, 31.74], [1.19, 4.11, 31.03], [3.37, 4.11, 29.45], [1.18, 5.56, 28.8], [3.33, 2.62, 27.24], [1.17, 4.21, 26.67], [-0.99, 8.37, 36.18], [5.55, 4.12, 35.58], [-0.98, 9.78, 34.06], [5.54, 5.53, 33.32], [-0.99, 8.37, 31.74], [5.54, 4.12, 31.02], [-0.97, 9.79, 29.44], [5.53, 5.53, 28.67], [-1.0, 8.41, 27.22], [5.39, 4.05, 26.51], [7.72, 5.53, 36.18], [5.55, 6.95, 35.58], [-0.98, 1.29, 34.06], [-3.16, 2.7, 33.32], [7.72, 5.54, 31.74], [5.54, 6.95, 31.01], [-0.99, 1.28, 29.44], [-3.15, 2.71, 28.65], [7.71, 5.54, 27.21], [5.58, 6.88, 26.42], [-5.34, 5.53, 36.18], [1.19, 1.28, 35.58], [-5.33, 6.95, 34.06], [1.19, 2.7, 33.32], [-5.34, 5.54, 31.74], [1.19, 1.29, 31.01], [-5.34, 6.95, 29.46], [1.18, 2.66, 28.73], [-5.31, 5.51, 27.2], [1.23, 1.32, 26.39], [-0.99, 5.53, 36.18], [-3.16, 6.95, 35.58], [-0.98, 6.95, 34.06], [-3.16, 8.37, 33.32], [-0.99, 5.54, 31.74], [-3.16, 6.95, 31.04], [-0.99, 6.98, 29.47], [-3.17, 8.38, 28.73], [-0.97, 5.58, 27.22], [-3.09, 6.95, 26.64], [3.36, 8.37, 36.18], [1.19, 9.78, 35.58], [-5.33, 4.12, 34.06], [-7.51, 5.53, 33.32], [3.37, 8.37, 31.74], [1.19, 9.78, 31.01], [-5.34, 4.11, 29.44], [-7.51, 5.55, 28.66], [3.35, 8.35, 27.24], [1.22, 9.75, 26.48]], "largest_force_eV_per_A": 0.028}, "notes_on_the_results": {"warnings": ["The joined cell has rearranged, moving an atom of Ba in Ba₂ZnO₃ by 1.3 Å, and another search could end elsewhere."]}, "run_times": ["structure search with the learned potential PET-MAD and D3 (188 atoms): 320 s on 16 vCPUs (AMD EPYC).", "r²SCAN+rVV10 potentials and edges of a bulk crystal in our DFT code (24 atoms): 14 s on 16 vCPUs (AMD EPYC).", "HSE06 band edges of a bulk crystal in our DFT code (24 atoms): 9 s on 60 vCPUs (AMD EPYC).", "r²SCAN+rVV10 relaxation of a slab in our DFT code, 3 runs (80 to 188 atoms): 91 to 1,072 s each on 16 vCPUs (Intel Xeon).", "r²SCAN+rVV10 single point of a slab in our DFT code (188 atoms): 601 s on 60 vCPUs (Intel Xeon).", "r²SCAN+rVV10 single point of a slab in our DFT code, 2 runs (80 to 108 atoms): 153 to 197 s each on 16 vCPUs (Intel Xeon)."]}